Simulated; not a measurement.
{"series": "Adsorption of H2O on β-Si₃N₄(0001), beyond DFT", "what_changes": "how the surface is ended", "about": "These values are gathered from the members' own records, and the series may have further members that aren't given here. A pair of members is compared in the methods that have both. The methods disagree on it if two put it in opposite orders, each by more than any stated margin, and it's otherwise too close to tell if one is within that margin. Signs are counted likewise. A percentage is null where the mean size is within the margin. Agreement between methods doesn't show that they're right.", "quantities": [{"quantity": "adsorption energy, in eV", "methods_and_checks": ["Plane-wave PAW DFT, with one adsorbate in a periodic slab's cell. A learned potential proposed the poses, r²SCAN+rVV10 relaxed the best, and the other functionals took its lowest structure, which they relaxed again on metals and left as it was elsewhere, so another form may be lower in them. Each value is for the lowest structure found in which the adsorbate stays whole, counted from the clean slab and the free adsorbate, and is negative for binding. A member that reacted in every start, or in effect in its lowest structure, is missing. Reactions weren't searched for and no barrier was calculated, so a member with no remark on a lower product may be only metastable too. Members can also differ in their cell, as each one's coverage shows, and unlike surfaces in their slab's thickness and in how fully they're ended. The methods beyond DFT are single points on r²SCAN+rVV10's structures. The RPA takes the whole slab and PBEsol's orbitals, and rSE adds renormalised single excitations. A CCSD(T)-corrected value is RPA+rSE's on the slab, or failing that r²SCAN+rVV10's, plus CCSD(T)'s difference from it on a capped cluster."], "members": [{"member": "β-Si₃N₄(0001) with 6.0 Cl and 6.0 NH per nm²", "note": "0.7 per nm²; no bond to the surface; the search also met a lower product of a reaction, at -0.53 eV in r²SCAN+rVV10; in r²SCAN+rVV10 its class is unchecked against measurements; in CCSD(T) its class is unchecked against measurements", "CCSD(T)-corrected": -0.14, "RPA+rSE": -0.16, "RPA": -0.11, "r²SCAN+rVV10": -0.18, "rev-vdW-DF2": -0.13, "RPBE-D3": -0.15, "HSE06-D3": -0.15, "ωB97M-V": -0.16}, {"member": "β-Si₃N₄(0001) with 6.0 F and 6.0 NH per nm²", "note": "0.7 per nm²; hydrogen-bonded; in r²SCAN+rVV10 its class is unchecked against measurements; in CCSD(T) its class is unchecked against measurements", "CCSD(T)-corrected": -0.39, "RPA+rSE": -0.41, "RPA": -0.33, "r²SCAN+rVV10": -0.44, "rev-vdW-DF2": -0.38, "RPBE-D3": -0.38, "HSE06-D3": -0.39, "ωB97M-V": -0.42}, {"member": "β-Si₃N₄(0001) with 6.0 Si–H and 6.0 NH per nm²", "note": "0.7 per nm²; hydrogen-bonded; in r²SCAN+rVV10 its class is unchecked against measurements; in CCSD(T) its class is unchecked against measurements", "CCSD(T)-corrected": -0.34, "RPA+rSE": -0.39, "RPA": -0.25, "r²SCAN+rVV10": -0.4, "rev-vdW-DF2": -0.36, "RPBE-D3": -0.35, "HSE06-D3": -0.38, "ωB97M-V": -0.37}, {"member": "β-Si₃N₄(0001) with 6.0 NH₂ and 6.0 NH per nm²", "note": "0.7 per nm²; hydrogen-bonded; in r²SCAN+rVV10 its class is unchecked against measurements; in CCSD(T) its class is unchecked against measurements", "CCSD(T)-corrected": -0.43, "RPA+rSE": -0.51, "RPA": -0.35, "r²SCAN+rVV10": -0.57, "rev-vdW-DF2": -0.47, "RPBE-D3": -0.55, "HSE06-D3": -0.51, "ωB97M-V": -0.5}, {"member": "β-Si₃N₄(0001) with 6.0 OH and 6.0 NH per nm²", "note": "0.7 per nm²; hydrogen-bonded; counted from a metastable form of the clean slab; in r²SCAN+rVV10 its class is unchecked against measurements; in CCSD(T) its class is unchecked against measurements", "CCSD(T)-corrected": -0.53, "RPA+rSE": -0.56, "RPA": -0.48, "r²SCAN+rVV10": -0.63, "rev-vdW-DF2": -0.57, "RPBE-D3": -0.48, "HSE06-D3": -0.58, "ωB97M-V": -0.58}], "agreement": {"margin": 0.05, "all methods": {"on_each_member's_sign": {"agree": 5, "disagree": 0}, "on_each_pair's_order": {"agree": 7, "disagree": 1, "too_close_to_tell": 2}}, "RPA+rSE against CCSD(T)-corrected": {"on_each_member's_sign": {"agree": 5, "disagree": 0}, "on_each_pair's_order": {"agree": 7, "disagree": 0, "too_close_to_tell": 3}, "mean_difference": -0.04, "mean_absolute_difference_as_percent_of_the_mean_size": 10.9, "mean_absolute_difference_in_changes_between_members_as_percent_of_their_mean_size": 17.2}, "RPA against CCSD(T)-corrected": {"on_each_member's_sign": {"agree": 5, "disagree": 0}, "on_each_pair's_order": {"agree": 8, "disagree": 0, "too_close_to_tell": 2}, "mean_difference": 0.062, "mean_absolute_difference_as_percent_of_the_mean_size": 16.9, "mean_absolute_difference_in_changes_between_members_as_percent_of_their_mean_size": 17.2}, "r²SCAN+rVV10 against CCSD(T)-corrected": {"on_each_member's_sign": {"agree": 5, "disagree": 0}, "on_each_pair's_order": {"agree": 8, "disagree": 0, "too_close_to_tell": 2}, "mean_difference": -0.078, "mean_absolute_difference_as_percent_of_the_mean_size": 21.3, "mean_absolute_difference_in_changes_between_members_as_percent_of_their_mean_size": 28.7}, "rev-vdW-DF2 against CCSD(T)-corrected": {"on_each_member's_sign": {"agree": 5, "disagree": 0}, "on_each_pair's_order": {"agree": 8, "disagree": 0, "too_close_to_tell": 2}, "mean_difference": -0.016, "mean_absolute_difference_as_percent_of_the_mean_size": 6.6, "mean_absolute_difference_in_changes_between_members_as_percent_of_their_mean_size": 17.2}, "RPBE-D3 against CCSD(T)-corrected": {"on_each_member's_sign": {"agree": 5, "disagree": 0}, "on_each_pair's_order": {"agree": 7, "disagree": 1, "too_close_to_tell": 2}, "mean_difference": -0.016, "mean_absolute_difference_as_percent_of_the_mean_size": 10.9, "mean_absolute_difference_in_changes_between_members_as_percent_of_their_mean_size": 41.4}, "HSE06-D3 against CCSD(T)-corrected": {"on_each_member's_sign": {"agree": 5, "disagree": 0}, "on_each_pair's_order": {"agree": 8, "disagree": 0, "too_close_to_tell": 2}, "mean_difference": -0.036, "mean_absolute_difference_as_percent_of_the_mean_size": 9.8, "mean_absolute_difference_in_changes_between_members_as_percent_of_their_mean_size": 23.0}, "ωB97M-V against CCSD(T)-corrected": {"on_each_member's_sign": {"agree": 5, "disagree": 0}, "on_each_pair's_order": {"agree": 8, "disagree": 0, "too_close_to_tell": 2}, "mean_difference": -0.04, "mean_absolute_difference_as_percent_of_the_mean_size": 10.9, "mean_absolute_difference_in_changes_between_members_as_percent_of_their_mean_size": 13.8}}}]}